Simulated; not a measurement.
{"formula": "Pb2As2Po5", "space_group": "P-3m1", "property": "orbital make-up of the electronic states", "method": {"name": "r²SCAN+rVV10, with Löwdin's projections of the states", "program": "our DFT code", "known_error": "In our tests on 61 crystals, our DFT code and VASP agreed within 0.05 eV on a centre and 1 point on a share nine times in ten, but another choice of orbitals often changes a share by 10 to 60% of itself, and typically moves a centre by 0.1 eV, or by 0.3 for an early metal's d and 0.7 for a metal's p."}, "notes": ["Our DFT code projects the states on free atoms' orbitals, made orthogonal by Löwdin's method, and our own script averages over energy, so counts and shares are approximate.", "A shell's centre is the mean energy of the middle 80% of its filled states, over all its element's atoms, and its marks are the means around their 10% and 90% points. Its count includes its share of the bonds, so a formally empty shell has one too.", "Energies are from the Fermi level, and states are counted down to −17 eV. A shell may have gaps between its marks, so its centre is a mean and needn't be a level. Weight in a distant band can pull a mark far out, and the centre too.", "Densities of states are of both spins, and are converged to about 5%, except beside narrow peaks and in dips. Those at the Fermi level are averaged over about 0.1 eV, so beside a steep edge they take in its tail.", "The rest of the states lies in shells that aren't named, such as most elements' outer s, or in no orbital, as between the atoms.", "These states are calculated without spin–orbit coupling, which would split Pb 6p and Po 6p.", "The remaining notes are on the crystal's structure and ground state.", "Nearly all the compounds of Po from which the hull is built are copies of like elements' compounds, so a missing competing phase is likelier than usual."], "caution": "The crystal's structure or ground state is in some doubt; see the notes after the results.", "values": {"filled_shells": {"Pb 6s": {"electrons_per_atom": 1.9, "centre_eV": -8.08, "lower_mark_eV": -9.6, "upper_mark_eV": -2.8}, "Pb 6p": {"electrons_per_atom": 2.0, "centre_eV": -3.08, "lower_mark_eV": null, "upper_mark_eV": -1.1}, "As 4s": {"electrons_per_atom": 1.9, "centre_eV": -10.64, "lower_mark_eV": -13.5, "upper_mark_eV": -4.2}, "As 4p": {"electrons_per_atom": 3.1, "centre_eV": -3.59, "lower_mark_eV": -7.5, "upper_mark_eV": -1.6}, "Po 6p": {"electrons_per_atom": 4.1, "centre_eV": -2.53, "lower_mark_eV": -6.0, "upper_mark_eV": -0.6}}, "states_at_the_fermi_level_per_eV_per_atom": 0.005, "mean_states_per_eV_per_atom_in_ranges_from_the_fermi_level": {"−1.5 to 0 eV": 0.63, "−0.3 to 0 eV": 0.13, "0 to 0.3 eV": 0.005, "0 to 1.5 eV": 0.47}, "shares_at_the_fermi_level_percent": {"Po 6p": 72, "As 4p": 10, "Pb 6s": 7, "Pb 6p": 5, "As 4s": 2, "the rest": 4}, "states_at_the_fermi_level_per_eV_per_atom_of_its_element": {"Pb 6s": 0.002, "Pb 6p": 0.001, "As 4s": 0.0, "As 4p": 0.002, "Po 6p": 0.006}}, "structure": {"cell": {"a": 4.391, "c": 17.511}, "sites": [["Pb", "2d", "1/3", "2/3", 0.1184], ["As", "2c", 0, 0, 0.3396], ["Po", "1a", 0, 0, 0], ["Po", "2d", "1/3", "2/3", 0.426], ["Po", "2d", "1/3", "2/3", 0.7639]], "relaxed_in": "r²SCAN+rVV10", "starting_structure": "a guess, made by putting other elements into a structure that a learned potential had relaxed, and scaling its cell"}, "ground_state": {"method": "r²SCAN+rVV10", "program": "our DFT code", "energy_above_hull_meV_per_atom": 85, "magnetic_order": "none"}, "notes_on_the_results": {"notes": ["Part of Pb 6p lies far down, among the s bands, which pull its lower mark down to −10.2 eV, so that isn't given as a value.", "Within 1.5 eV of the Fermi level the density of states, per eV and atom and averaged over about 0.1 eV, is highest (0.87) at −0.55 eV. Within 1.5 eV of the Fermi level it is lowest (0.002) at +0.10 eV.", "The remaining notes are on the crystal's structure and ground state.", "The ground state's bands, in r²SCAN+rVV10, touch or overlap only slightly, and that functional can close a real gap.", "Spin–orbit coupling takes the ground state's density of states at the Fermi level from 0.00 to 0.06 per eV per atom."]}, "run_times": {"this_property": ["Our DFT code, r²SCAN+rVV10 single point with density of states (9 atoms, 243 k-points, 1,156-point k-mesh for the density of states): 30 s on 16 vCPUs (Intel Xeon)."]}}